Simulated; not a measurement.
{"subject": "Diffusion of the N vacancy along the Σ7 (321)[-111] symmetric tilt boundary of TiN (rock salt)", "series": ["Vacancies, alone or with a guest, diffusing along the Σ7 (321)[-111] symmetric tilt boundary of TiN (rock salt), in which the moving element changes", "Diffusion of the N vacancy along grain boundaries of TiN (rock salt), in which the boundary changes"], "method": "Plane-wave PAW r²SCAN, at a cutoff of 510 eV, with no spin–orbit coupling, zero-point energy, tunnelling or entropy. The periodic cell has 264 sites and one defect, 9.5 Å from its images. Its size is fixed, as are the atoms at its second boundary, 12.9 Å away. The perfect crystal's cell has 128 sites, and meshes that are about as dense. A learned potential proposed the defect's forms and the hops between them, some of several atoms at once, within about 4.5 Å of the boundary. An optimiser of ours then relaxed on r²SCAN's forces the forms that might be lowest, and the forms and saddles of the lowest routes, aiming at 0.03 eV/Å, on 4 k-points and with a Gaussian smearing of 0.25 eV. Those runs had no spin. Hops in which atoms pass from site to site in a ring round the cell were left out. Each relaxed hop was traced from end to end, in steps that move no atom by more than about 1 Å, so a short one may have no points but its ends and its top. No frequencies were calculated. Each energy is a single point on 22 k-points, with a search for lower electronic states, extrapolated from a smearing of 0.15 eV. There the program solves a few k-points and interpolates to the rest, and the search's trials take a coarser mesh. The other methods are such single points on r²SCAN's deciding structures, on 22 k-points, scaled to their own volume of TiN: PBEsol (480 eV, lengths × 0.9931) and RPBE (480 eV, lengths × 1.01). Lengths, charges and moments are r²SCAN's. A route is a chain of hops that carries the defect on without end, at least partly along the named direction, and its migration barrier is its highest point over that defect's lowest form. Of the host's atoms only N was sent from site to site, so forms and routes with antisites weren't sought, though any that turned up count. They could raise or lower the barrier. The clean boundary has the crystal's composition, and a strongly bound defect may mean that a real one doesn't. Each migration barrier counts from the lowest state in its own cell, so where the boundary binds the mover it can have a higher one than the crystal and still carry more.", "known_errors": "In random cases without a gap, a second search, twice as hard and on another potential, changed the easiest direction's value by 0.03 eV on average (2% of the mean value), and by over 0.1 eV in 4 of 32, and the other direction's by 0.02 eV on average (1% of the mean value), and by over 0.1 eV in 3 of 32. In tests, mostly of metals' grain boundaries, a new search in a cell of about twice the area changed the easiest direction's value by 0.15 eV on average (8% of the mean value), and by over 0.1 eV in 7 of 12, and the other direction's by 0.13 eV on average (6% of the mean value), and by over 0.1 eV in 3 of 11. One ordered boundary or interface at 0 K isn't a real one, which is more disordered and has many routes.", "lab_check": "Too few measurements could be compared to pass or fail our migration barriers in conducting compounds. The mean error of r²SCAN was 1.56 eV for 3 loosely measured activation energies of guests in films of TiN (205% of their size, with all of ours too high). Such measurements disagree widely, and a film may have open gaps between its grains.", "clean_boundary": {"method": "r²SCAN", "crystal": "rock salt", "sigma": 7, "disorientation_deg": 38.21, "energy_J_m2": 2.45, "excess_volume_A": 0.44, "work_of_separation_J_m2": 2.92, "roomiest_hole_radius_A": 1.97, "roomiest_hole_radius_in_the_bulk_A": 1.83, "repeat_in_coincidence_cells": 1, "found_by": "A search of 1,508 trials on interatomic potentials, ranked by the learned PET-MAD, varied the grains' slide, the boundary's number of atoms and its repeat, at the crystal's composition. r²SCAN relaxed the lowest candidates, and this is the lowest of those that ended soundly, or the simplest that ties with it. Another form lies within 3% of its energy."}, "in_the_perfect_crystal": [{"defect": "the N vacancy", "searched": {"PET-MAD": {"starts": 5, "forms": 3, "paths": 4}, "r²SCAN": {"forms": 2, "paths": 1}}, "forms": [{"form": "A", "emptiest_N_site_before_it_was_emptied": {"neighbours_A": {"Ti": [2.12, 2.12, 2.12, 2.12, 2.12, 2.12]}, "next_atom_beyond_those_A": 2.99, "Voronoi_volume_A3": 9.5}, "nearest_atom_to_that_site_now_A": 2.19, "over_the_lowest_form_eV": {"r²SCAN": 0.0}}, {"form": "B", "emptiest_N_site_before_it_was_emptied": {"neighbours_A": {"Ti": [2.12, 2.12, 2.12, 2.12, 2.12, 2.12]}, "next_atom_beyond_those_A": 2.99, "Voronoi_volume_A3": 9.5}, "nearest_atom_to_that_site_now_A": 2.13, "over_the_lowest_form_eV": {"r²SCAN": 7.37}}], "main_hops": [{"hop": 1, "between_forms": ["A", "A"], "atoms_that_move_A": [["N", 2.97]], "N_at_the_top": {"neighbours_A": {"Ti": [1.82, 1.82, 2.07, 2.1]}, "next_atom_beyond_those_A": 2.39, "Voronoi_volume_A3": 10.5, "Bader_charge_e": -1.61}, "top_over_its_two_ends_eV": {"r²SCAN": [3.78, 3.78]}, "top_over_the_lowest_form_eV": {"r²SCAN": 3.78}}], "lowest_route_in_any_direction": {"hops_in_a_repeat": 1, "repeat_A": 3.0, "highest_hop": 1, "migration_barrier_eV": {"r²SCAN": 3.78, "PBEsol": 3.71, "RPBE": 3.33}}}], "at_the_boundary": [{"defect": "the N vacancy", "searched": {"PET-MAD": {"starts": 47, "forms": 35, "paths": 726}, "r²SCAN": {"forms": 15, "paths": 7, "further_tops_looked_at": 14}}, "forms": [{"form": "A", "emptiest_N_site_before_it_was_emptied": {"height_A": 1.19, "neighbours_A": {"Ti": [1.96, 2.02, 2.02, 2.14, 2.28], "N": [2.45]}, "next_atom_beyond_those_A": 2.84, "Voronoi_volume_A3": 10.2}, "nearest_atom_to_that_site_now_A": 2.01, "over_the_lowest_form_eV": {"r²SCAN": 0.0}}, {"form": "B", "emptiest_N_site_before_it_was_emptied": {"height_A": 1.26, "neighbours_A": {"Ti": [1.97, 2.01, 2.03, 2.14, 2.2], "N": [2.45]}, "next_atom_beyond_those_A": 2.84, "Voronoi_volume_A3": 10.0}, "nearest_atom_to_that_site_now_A": 2.0, "over_the_lowest_form_eV": {"r²SCAN": 0.01}}, {"form": "C", "emptiest_N_site_before_it_was_emptied": {"height_A": 1.19, "neighbours_A": {"Ti": [1.96, 2.02, 2.02, 2.14, 2.28], "N": [2.45]}, "next_atom_beyond_those_A": 2.84, "Voronoi_volume_A3": 10.2}, "nearest_atom_to_that_site_now_A": 1.99, "over_the_lowest_form_eV": {"r²SCAN": 0.07}}, {"form": "D", "emptiest_N_site_before_it_was_emptied": {"height_A": 1.19, "neighbours_A": {"Ti": [1.96, 2.02, 2.02, 2.14, 2.28], "N": [2.45]}, "next_atom_beyond_those_A": 2.84, "Voronoi_volume_A3": 10.2}, "nearest_atom_to_that_site_now_A": 2.0, "over_the_lowest_form_eV": {"r²SCAN": 0.08}}, {"form": "E", "emptiest_N_site_before_it_was_emptied": {"height_A": 1.19, "neighbours_A": {"Ti": [1.96, 2.02, 2.02, 2.14, 2.28], "N": [2.45]}, "next_atom_beyond_those_A": 2.84, "Voronoi_volume_A3": 10.2}, "nearest_atom_to_that_site_now_A": 1.99, "over_the_lowest_form_eV": {"r²SCAN": 0.13}}, {"form": "F", "emptiest_N_site_before_it_was_emptied": {"height_A": 0.33, "neighbours_A": {"Ti": [2.05, 2.14, 2.17, 2.32, 2.45, 2.62]}, "next_atom_beyond_those_A": 2.92, "Voronoi_volume_A3": 12.1}, "nearest_atom_to_that_site_now_A": 2.17, "over_the_lowest_form_eV": {"r²SCAN": 0.18}}, {"form": "G", "emptiest_N_site_before_it_was_emptied": {"height_A": 3.26, "neighbours_A": {"Ti": [2.09, 2.1, 2.12, 2.15, 2.15, 2.28]}, "next_atom_beyond_those_A": 2.89, "Voronoi_volume_A3": 9.9}, "nearest_atom_to_that_site_now_A": 2.17, "over_the_lowest_form_eV": {"r²SCAN": 0.35}}, {"form": "H", "emptiest_N_site_before_it_was_emptied": {"height_A": 4.42, "neighbours_A": {"Ti": [2.09, 2.11, 2.11, 2.13, 2.14, 2.18]}, "next_atom_beyond_those_A": 2.97, "Voronoi_volume_A3": 9.6}, "nearest_atom_to_that_site_now_A": 2.18, "over_the_lowest_form_eV": {"r²SCAN": 0.35}}, {"form": "I", "emptiest_N_site_before_it_was_emptied": {"height_A": 1.52, "neighbours_A": {"Ti": [2.02, 2.08, 2.15, 2.16, 2.2, 2.22]}, "next_atom_beyond_those_A": 2.81, "Voronoi_volume_A3": 9.7}, "nearest_atom_to_that_site_now_A": 2.09, "over_the_lowest_form_eV": {"r²SCAN": 0.85}}, {"form": "J", "emptiest_N_site_before_it_was_emptied": {"height_A": 1.52, "neighbours_A": {"Ti": [2.02, 2.08, 2.15, 2.16, 2.2, 2.22]}, "next_atom_beyond_those_A": 2.81, "Voronoi_volume_A3": 9.7}, "nearest_atom_to_that_site_now_A": 2.07, "host_atoms_well_off_their_sites": 1, "over_the_lowest_form_eV": {"r²SCAN": 1.87}}], "main_hops": [{"hop": 1, "between_forms": ["D", "E"], "atoms_that_move_A": [["N", 0.47]], "N_at_the_top": {"height_A": 0.18, "neighbours_A": {"Ti": [2.07, 2.13, 2.28, 2.39, 2.39, 2.51]}, "next_atom_beyond_those_A": 2.89, "Voronoi_volume_A3": 12.0, "Bader_charge_e": -1.79}, "top": "Its higher end, as no barrier was found between the two.", "top_over_its_two_ends_eV": {"r²SCAN": [0.05, 0.0]}, "top_over_the_lowest_form_eV": {"r²SCAN": 0.13}}, {"hop": 2, "between_forms": ["J", "I"], "atoms_that_move_A": [["N", 2.15]], "N_at_the_top": {"height_A": 0.91, "neighbours_A": {"Ti": [1.88, 1.93, 1.97]}, "next_atom_beyond_those_A": 2.37, "Voronoi_volume_A3": 11.2, "Bader_charge_e": -1.64}, "top_over_its_two_ends_eV": {"r²SCAN": [0.59, 1.62]}, "top_over_the_lowest_form_eV": {"r²SCAN": 2.47}}, {"hop": 3, "between_forms": ["D", "I"], "atoms_that_move_A": [["N", 2.8]], "N_at_the_top": {"height_A": 1.17, "neighbours_A": {"Ti": [1.88, 1.88]}, "next_atom_beyond_those_A": 2.31, "Voronoi_volume_A3": 12.5, "Bader_charge_e": -1.56}, "top_over_its_two_ends_eV": {"r²SCAN": [2.56, 1.79]}, "top_over_the_lowest_form_eV": {"r²SCAN": 2.64}}, {"hop": 4, "between_forms": ["J", "E"], "atoms_that_move_A": [["N", 2.13]], "N_at_the_top": {"height_A": 0.85, "neighbours_A": {"Ti": [1.82, 1.94, 2.04]}, "next_atom_beyond_those_A": 2.49, "Voronoi_volume_A3": 11.8, "Bader_charge_e": -1.7}, "top_over_its_two_ends_eV": {"r²SCAN": [0.88, 2.63]}, "top_over_the_lowest_form_eV": {"r²SCAN": 2.76}}], "lowest_route_along_[-111]": {"hops_in_a_repeat": 4, "repeat_A": {"[-111]": 2.44, "[1-45]": 4.57}, "highest_hop": 4, "migration_barrier_eV": {"r²SCAN": 2.76, "PBEsol": 2.66, "RPBE": 2.22}}, "lowest_route_along_[1-45]": {"hops_in_a_repeat": 4, "repeat_A": {"[-111]": 2.44, "[1-45]": 4.57}, "highest_hop": 4, "migration_barrier_eV": {"r²SCAN": 2.76, "PBEsol": 2.66, "RPBE": 2.22}}}], "result": {"in the perfect crystal": {"migration_barrier_eV": {"r²SCAN": 3.78, "PBEsol": 3.71, "RPBE": 3.33}}, "along [-111]": {"migration_barrier_eV": {"r²SCAN": 2.76, "PBEsol": 2.66, "RPBE": 2.22}}, "along [1-45]": {"migration_barrier_eV": {"r²SCAN": 2.76, "PBEsol": 2.66, "RPBE": 2.22}}, "segregation_energy_eV_negative_if_bound": {"r²SCAN": -0.39, "PBEsol": -0.46, "RPBE": -0.3}, "easiest_top_over_the_lowest_state_in_the_perfect_crystal_eV": {"r²SCAN": 2.36, "PBEsol": 2.2, "RPBE": 1.92}, "easiest_direction_less_the_perfect_crystal_eV": {"r²SCAN": -1.02, "PBEsol": -1.06, "RPBE": -1.11}, "agreement": "The methods agree on the sign. In r²SCAN, PBEsol and RPBE the migration barrier is lower along the boundary. They span 0.09 eV, or 8% of the largest.", "with_the_segregation_energy_counted": {"about": "That difference plus the segregation energy is the change in the activation energy of the flux that this defect carries, while it's dilute and in equilibrium with the perfect crystal. A strongly bound one soon fills its sites, and then gains less. Another defect may carry more.", "easiest_direction_less_the_perfect_crystal_eV": {"r²SCAN": -1.42, "PBEsol": -1.51, "RPBE": -1.4}, "agreement": "The methods agree on the sign. In r²SCAN, PBEsol and RPBE that flux has a lower activation energy along the boundary. They span 0.11 eV, or 7% of the largest."}, "log10_rates": {"about": "The common logarithm of (kT/h) exp(−E/kT), per second, with that migration barrier as E. The prefactor is assumed, and entropies and correlation are left out, so it may be off by a few powers of ten. It's for a defect that is already there.", "at_100_C": {"easiest direction": {"r²SCAN": -24.4, "PBEsol": -23.0, "RPBE": -17.1, "spread": 7.3}, "perfect crystal": {"r²SCAN": -38.2, "PBEsol": -37.2, "RPBE": -32.1, "spread": 6.1}}, "at_400_C": {"easiest direction": {"r²SCAN": -7.5, "PBEsol": -6.8, "RPBE": -3.5, "spread": 4.0}, "perfect crystal": {"r²SCAN": -15.2, "PBEsol": -14.6, "RPBE": -11.8, "spread": 3.4}}}}, "structures": {"of": "the N vacancy, at the boundary, relaxed in r²SCAN", "cell_A": [[9.7738, -4.5713, 0.0], [2.4435, 9.1426, 0.0], [0.0, 0.0, 25.7566]], "boundary_at_z_A": 12.88, "symbols": "Ti Ti Ti Ti Ti Ti Ti Ti Ti Ti Ti Ti Ti Ti Ti Ti Ti Ti N N N N N N N N N N N N N N N N N N Ti Ti Ti Ti Ti Ti Ti Ti Ti Ti Ti Ti Ti Ti Ti Ti Ti Ti Ti Ti Ti Ti Ti Ti Ti Ti Ti Ti Ti Ti Ti Ti Ti Ti Ti Ti Ti Ti Ti Ti Ti Ti Ti Ti Ti Ti Ti Ti Ti Ti Ti Ti Ti Ti Ti Ti Ti Ti Ti Ti Ti Ti Ti Ti Ti Ti Ti Ti Ti Ti Ti Ti Ti Ti Ti Ti Ti Ti Ti Ti Ti Ti Ti Ti Ti Ti Ti Ti Ti Ti Ti Ti Ti Ti Ti Ti Ti Ti Ti Ti Ti Ti Ti Ti Ti Ti Ti Ti Ti Ti Ti Ti Ti Ti N N N N N N N N N N N N N N N N N N N N N N N N N N N N N N N N N N N N N N N N N N N N N N N N N N N N N N N N N N N N N N N N N N N N N N N N N N N N N N N N N N N N N N N N N N N N N N N N N N N N N N N N N N N N N N N N N", "lowest_form_A": [[2.5, 2.85, 1.23], [0.11, 4.41, 1.47], [0.14, 4.35, 24.16], [2.49, 2.67, 24.47], [2.75, 5.68, 25.68], [2.63, 8.56, 25.68], [9.83, 2.85, 1.23], [7.44, 4.41, 1.47], [7.47, 4.35, 24.16], [9.82, 2.67, 24.47], [10.08, 5.68, 25.68], [9.96, 8.56, 25.68], [7.38, 7.42, 1.23], [5.0, 8.98, 1.47], [5.02, 8.92, 24.16], [7.38, 7.24, 24.47], [7.64, 10.25, 25.68], [7.51, 13.14, 25.68], [-1.25, 2.78, 1.19], [3.69, 4.46, 1.52], [3.72, 4.38, 24.13], [-1.21, 2.72, 24.5], [-1.03, 5.62, 25.43], [1.4, 4.03, 25.71], [6.08, 2.78, 1.19], [11.02, 4.46, 1.52], [11.05, 4.38, 24.13], [6.12, 2.72, 24.5], [6.3, 5.62, 25.43], [8.72, 4.03, 25.71], [3.64, 7.35, 1.19], [8.58, 9.03, 1.52], [8.61, 8.95, 24.13], [3.68, 7.29, 24.5], [3.85, 10.19, 25.43], [6.28, 8.6, 25.71], [-0.12, 1.53, 2.2], [2.42, 7.71, 2.75], [2.38, 4.82, 3.25], [-0.06, 6.4, 3.89], [-0.02, 3.48, 4.38], [-0.02, 0.52, 5.01], [2.44, 6.72, 5.57], [2.44, 3.79, 6.12], [-0.04, 5.43, 6.71], [-0.03, 2.5, 7.22], [2.41, 8.7, 7.84], [2.4, 5.76, 8.42], [2.44, 2.83, 8.91], [-0.01, 4.4, 9.55], [-0.02, 1.51, 10.06], [2.51, 7.66, 10.66], [2.33, 4.81, 11.32], [-0.06, 6.38, 11.58], [-0.31, 3.46, 12.83], [-0.17, 0.57, 12.84], [-0.01, 6.39, 14.08], [2.29, 4.62, 14.35], [2.39, 7.72, 15.0], [0.04, 1.44, 15.62], [0.03, 4.35, 16.11], [2.5, 2.75, 16.75], [2.46, 5.67, 17.22], [2.48, 8.6, 17.85], [0.01, 2.42, 18.44], [0.02, 5.35, 18.98], [2.49, 3.72, 19.58], [2.47, 6.65, 20.08], [0.03, 0.45, 20.69], [0.05, 3.37, 21.27], [0.01, 6.31, 21.78], [2.48, 4.74, 22.44], [2.48, 7.63, 22.91], [0.02, 1.45, 23.6], [7.22, 1.53, 2.2], [9.75, 7.71, 2.75], [9.71, 4.82, 3.25], [7.27, 6.4, 3.89], [7.31, 3.49, 4.39], [7.31, 0.52, 5.01], [9.76, 6.72, 5.58], [9.77, 3.79, 6.12], [7.3, 5.43, 6.72], [7.31, 2.5, 7.22], [9.74, 8.7, 7.83], [9.74, 5.76, 8.42], [9.78, 2.83, 8.93], [7.31, 4.4, 9.6], [7.31, 1.52, 10.04], [9.78, 7.69, 10.74], [9.65, 4.79, 11.3], [7.32, 6.48, 11.61], [7.05, 3.45, 12.82], [7.16, 0.58, 12.82], [7.24, 6.29, 14.11], [9.66, 4.74, 14.36], [9.88, 7.61, 15.08], [7.35, 1.43, 15.62], [7.37, 4.34, 16.12], [9.83, 2.72, 16.76], [9.79, 5.65, 17.26], [9.79, 8.63, 17.88], [7.35, 2.42, 18.44], [7.33, 5.35, 18.98], [9.82, 3.72, 19.58], [9.8, 6.65, 20.09], [7.37, 0.44, 20.69], [7.38, 3.37, 21.28], [7.34, 6.31, 21.77], [9.81, 4.74, 22.44], [9.81, 7.62, 22.91], [7.35, 1.45, 23.6], [4.77, 6.1, 2.2], [7.31, 12.28, 2.75], [7.27, 9.39, 3.25], [4.83, 10.97, 3.89], [4.87, 8.06, 4.38], [4.87, 5.09, 5.0], [7.32, 11.3, 5.58], [7.32, 8.36, 6.12], [4.85, 9.99, 6.7], [4.85, 7.07, 7.25], [7.3, 13.28, 7.83], [7.29, 10.34, 8.4], [7.32, 7.4, 8.93], [4.88, 8.99, 9.58], [4.87, 6.08, 10.08], [7.32, 12.26, 10.74], [7.24, 9.38, 11.28], [4.86, 11.06, 11.59], [4.73, 8.14, 12.72], [4.74, 5.14, 12.79], [4.83, 10.84, 14.11], [7.23, 9.31, 14.36], [7.43, 12.19, 15.05], [4.89, 6.01, 15.63], [4.91, 8.88, 16.1], [7.37, 7.32, 16.75], [7.34, 10.23, 17.26], [7.33, 13.2, 17.85], [4.9, 6.99, 18.43], [4.89, 9.92, 18.97], [7.37, 8.28, 19.57], [7.36, 11.22, 20.09], [4.92, 5.02, 20.69], [4.94, 7.94, 21.27], [4.9, 10.88, 21.78], [7.37, 9.31, 22.44], [7.37, 12.2, 22.91], [4.91, 6.02, 23.6], [1.2, 6.07, 2.16], [1.18, 3.14, 2.72], [-1.24, 4.78, 3.27], [3.65, 6.4, 3.87], [3.63, 3.47, 4.43], [1.19, 5.11, 4.99], [1.19, 2.17, 5.56], [-1.25, 3.8, 6.12], [3.64, 5.42, 6.71], [1.21, 7.06, 7.24], [1.2, 4.12, 7.82], [1.21, 1.19, 8.38], [-1.25, 2.82, 8.96], [3.64, 4.45, 9.55], [1.21, 6.08, 10.07], [1.18, 3.15, 10.63], [-1.26, 4.76, 11.26], [3.65, 6.44, 11.77], [3.49, 3.52, 12.58], [1.05, 5.09, 12.83], [-1.25, 4.69, 14.4], [1.23, 3.07, 15.03], [1.27, 5.99, 15.56], [3.66, 4.36, 16.12], [-1.2, 2.74, 16.74], [-1.19, 5.67, 17.3], [1.25, 4.04, 17.85], [1.25, 6.98, 18.42], [3.68, 5.35, 18.97], [-1.19, 3.72, 19.57], [1.25, 2.08, 20.1], [1.26, 5.02, 20.69], [1.25, 7.96, 21.24], [3.71, 6.32, 21.82], [-1.18, 4.7, 22.4], [1.26, 3.06, 22.93], [1.28, 5.99, 23.51], [8.53, 6.07, 2.16], [8.51, 3.14, 2.73], [6.1, 4.78, 3.27], [10.98, 6.4, 3.87], [10.96, 3.47, 4.43], [8.52, 5.11, 4.99], [8.52, 2.17, 5.56], [6.08, 3.8, 6.12], [10.97, 5.42, 6.71], [8.54, 7.06, 7.25], [8.52, 4.12, 7.84], [8.54, 1.18, 8.38], [6.08, 2.82, 8.96], [10.97, 4.44, 9.56], [8.54, 6.07, 10.08], [8.52, 3.14, 10.67], [6.06, 4.76, 11.29], [11.0, 6.42, 11.63], [10.84, 3.48, 13.02], [8.39, 5.12, 12.84], [11.02, 6.38, 14.07], [6.07, 4.69, 14.39], [8.55, 3.09, 15.04], [8.57, 6.02, 15.61], [11.01, 4.36, 16.13], [6.12, 2.74, 16.73], [6.12, 5.67, 17.28], [8.57, 4.04, 17.86], [8.59, 6.97, 18.42], [11.03, 5.34, 18.98], [6.13, 3.72, 19.56], [8.58, 2.08, 20.1], [8.58, 5.02, 20.69], [8.57, 7.96, 21.25], [11.04, 6.32, 21.82], [6.15, 4.7, 22.4], [8.59, 3.06, 22.93], [8.61, 5.99, 23.51], [6.08, 10.64, 2.16], [6.07, 7.71, 2.73], [3.65, 9.36, 3.27], [8.53, 10.97, 3.86], [8.52, 8.04, 4.43], [6.08, 9.68, 4.99], [6.07, 6.74, 5.58], [3.64, 8.37, 6.12], [8.53, 10.0, 6.7], [6.09, 11.63, 7.24], [6.08, 8.69, 7.83], [6.09, 5.75, 8.4], [3.64, 7.39, 8.97], [8.52, 9.01, 9.54], [6.09, 10.66, 10.06], [6.05, 7.73, 10.68], [3.62, 9.33, 11.27], [8.56, 11.0, 11.62], [8.39, 8.1, 12.55], [5.99, 9.74, 12.82], [8.58, 10.94, 14.06], [3.65, 9.22, 14.36], [6.1, 7.65, 15.01], [6.14, 10.57, 15.6], [8.57, 8.94, 16.14], [3.66, 7.31, 16.68], [3.7, 10.24, 17.3], [6.12, 8.61, 17.85], [6.14, 11.55, 18.43], [8.58, 9.92, 18.98], [3.7, 8.29, 19.57], [6.13, 6.66, 20.1], [6.14, 9.59, 20.69], [6.14, 12.53, 21.24], [8.6, 10.89, 21.82], [3.71, 9.27, 22.4], [6.15, 7.63, 22.93], [6.17, 10.56, 23.51]], "top_of_the_easiest_route_A": [[2.5, 2.85, 1.23], [0.11, 4.41, 1.47], [0.14, 4.35, 24.16], [2.49, 2.67, 24.47], [2.75, 5.68, 25.68], [2.63, 8.56, 25.68], [9.83, 2.85, 1.23], [7.44, 4.41, 1.47], [7.47, 4.35, 24.16], [9.82, 2.67, 24.47], [10.08, 5.68, 25.68], [9.96, 8.56, 25.68], [7.38, 7.42, 1.23], [5.0, 8.98, 1.47], [5.02, 8.92, 24.16], [7.38, 7.24, 24.47], [7.64, 10.25, 25.68], [7.51, 13.14, 25.68], [-1.25, 2.78, 1.19], [3.69, 4.46, 1.52], [3.72, 4.38, 24.13], [-1.21, 2.72, 24.5], [-1.03, 5.62, 25.43], [1.4, 4.03, 25.71], [6.08, 2.78, 1.19], [11.02, 4.46, 1.52], [11.05, 4.38, 24.13], [6.12, 2.72, 24.5], [6.3, 5.62, 25.43], [8.72, 4.03, 25.71], [3.64, 7.35, 1.19], [8.58, 9.03, 1.52], [8.61, 8.95, 24.13], [3.68, 7.29, 24.5], [3.85, 10.19, 25.43], [6.28, 8.6, 25.71], [-0.12, 1.52, 2.19], [2.41, 7.69, 2.75], [2.37, 4.8, 3.25], [-0.07, 6.38, 3.88], [-0.03, 3.46, 4.38], [-0.03, 0.48, 4.99], [2.42, 6.68, 5.57], [2.42, 3.76, 6.09], [-0.05, 5.39, 6.69], [-0.05, 2.45, 7.21], [2.38, 8.65, 7.79], [2.39, 5.68, 8.4], [2.4, 2.76, 8.94], [-0.03, 4.36, 9.54], [-0.02, 1.4, 10.01], [2.5, 7.61, 10.6], [2.33, 4.78, 11.31], [-0.19, 6.15, 11.65], [-0.17, 3.3, 12.42], [-0.15, 0.59, 12.89], [0.17, 6.64, 14.13], [2.32, 4.77, 14.37], [2.55, 7.71, 15.02], [0.02, 1.55, 15.63], [0.13, 4.38, 16.26], [2.53, 2.77, 16.78], [2.5, 5.73, 17.29], [2.49, 8.68, 17.89], [0.03, 2.45, 18.46], [0.02, 5.4, 19.01], [2.49, 3.76, 19.58], [2.49, 6.69, 20.11], [0.04, 0.48, 20.7], [0.06, 3.4, 21.29], [0.02, 6.33, 21.78], [2.49, 4.75, 22.46], [2.49, 7.64, 22.92], [0.02, 1.46, 23.6], [7.21, 1.52, 2.2], [9.74, 7.7, 2.74], [9.7, 4.8, 3.25], [7.26, 6.37, 3.88], [7.31, 3.46, 4.38], [7.3, 0.48, 4.99], [9.75, 6.68, 5.56], [9.75, 3.74, 6.1], [7.28, 5.38, 6.68], [7.28, 2.45, 7.22], [9.71, 8.65, 7.78], [9.73, 5.66, 8.37], [9.73, 2.76, 8.98], [7.31, 4.35, 9.54], [7.27, 1.41, 10.02], [9.81, 7.57, 10.51], [9.67, 4.77, 11.29], [7.26, 6.35, 11.58], [7.22, 3.47, 12.35], [7.0, 0.41, 12.67], [7.29, 6.36, 14.09], [9.7, 4.84, 14.39], [9.75, 7.63, 14.97], [7.41, 1.5, 15.54], [7.36, 4.39, 16.12], [9.84, 2.82, 16.81], [9.81, 5.76, 17.29], [9.82, 8.69, 17.82], [7.37, 2.45, 18.42], [7.35, 5.38, 18.99], [9.83, 3.76, 19.6], [9.81, 6.69, 20.1], [7.37, 0.48, 20.69], [7.39, 3.4, 21.28], [7.35, 6.34, 21.78], [9.82, 4.75, 22.45], [9.82, 7.64, 22.91], [7.36, 1.46, 23.61], [4.77, 6.09, 2.19], [7.3, 12.26, 2.75], [7.26, 9.37, 3.24], [4.82, 10.95, 3.88], [4.86, 8.03, 4.38], [4.85, 5.06, 5.0], [7.31, 11.26, 5.55], [7.3, 8.32, 6.09], [4.83, 9.96, 6.69], [4.83, 7.02, 7.22], [7.26, 13.22, 7.81], [7.27, 10.25, 8.39], [7.31, 7.34, 8.89], [4.88, 8.91, 9.53], [4.88, 6.0, 10.06], [7.36, 12.19, 10.59], [7.13, 9.34, 11.25], [4.77, 10.84, 11.57], [4.56, 8.0, 12.79], [4.73, 5.14, 12.89], [4.88, 11.03, 14.09], [7.13, 9.22, 14.39], [7.29, 12.36, 15.02], [4.91, 6.09, 15.67], [4.89, 8.98, 16.14], [7.41, 7.4, 16.77], [7.38, 10.3, 17.23], [7.38, 13.22, 17.89], [4.93, 7.02, 18.47], [4.92, 9.96, 19.0], [7.39, 8.33, 19.58], [7.38, 11.26, 20.09], [4.94, 5.05, 20.7], [4.94, 7.98, 21.28], [4.91, 10.9, 21.79], [7.38, 9.32, 22.45], [7.38, 12.21, 22.92], [4.91, 6.03, 23.61], [1.2, 6.06, 2.15], [1.18, 3.12, 2.72], [-1.24, 4.76, 3.26], [3.64, 6.38, 3.86], [3.62, 3.44, 4.42], [1.18, 5.07, 4.98], [1.17, 2.13, 5.55], [-1.26, 3.76, 6.09], [3.62, 5.38, 6.69], [1.18, 7.0, 7.25], [1.18, 4.06, 7.81], [1.19, 1.12, 8.35], [-1.26, 2.75, 8.9], [3.6, 4.38, 9.54], [1.18, 6.02, 10.1], [1.14, 3.09, 10.7], [-1.36, 4.6, 11.2], [3.66, 6.37, 11.62], [3.55, 3.51, 13.16], [1.06, 5.12, 12.86], [3.72, 6.42, 14.07], [1.25, 3.16, 15.11], [1.28, 6.08, 15.67], [3.7, 4.41, 16.16], [-1.2, 2.82, 16.72], [-1.19, 5.74, 17.28], [1.26, 4.1, 17.89], [1.28, 7.03, 18.46], [3.72, 5.38, 19.0], [-1.19, 3.76, 19.57], [1.26, 2.12, 20.12], [1.27, 5.05, 20.7], [1.26, 7.99, 21.26], [3.72, 6.34, 21.84], [-1.17, 4.72, 22.41], [1.27, 3.07, 22.94], [1.29, 6.0, 23.52], [8.53, 6.06, 2.15], [8.51, 3.12, 2.72], [6.09, 4.76, 3.26], [10.97, 6.38, 3.85], [10.95, 3.44, 4.42], [8.51, 5.07, 4.98], [8.5, 2.13, 5.56], [6.07, 3.76, 6.1], [10.96, 5.37, 6.68], [8.52, 7.0, 7.22], [8.51, 4.05, 7.81], [8.51, 1.12, 8.36], [6.05, 2.76, 8.93], [10.95, 4.36, 9.53], [8.52, 6.0, 10.04], [8.48, 3.06, 10.72], [6.04, 4.71, 11.24], [10.96, 6.32, 11.56], [10.89, 3.56, 13.18], [8.42, 5.1, 12.82], [11.05, 6.49, 14.03], [6.08, 4.71, 14.43], [8.66, 3.22, 15.17], [8.57, 6.08, 15.62], [11.04, 4.46, 16.18], [6.15, 2.79, 16.68], [6.15, 5.72, 17.32], [8.59, 4.11, 17.88], [8.6, 7.04, 18.44], [11.03, 5.39, 19.0], [6.16, 3.75, 19.57], [8.58, 2.12, 20.11], [8.6, 5.06, 20.7], [8.59, 7.99, 21.26], [11.05, 6.34, 21.83], [6.16, 4.71, 22.41], [8.6, 3.07, 22.93], [8.62, 6.0, 23.52], [6.08, 10.63, 2.15], [6.06, 7.69, 2.72], [3.65, 9.34, 3.26], [8.53, 10.95, 3.85], [8.51, 8.01, 4.42], [6.07, 9.64, 4.98], [6.06, 6.7, 5.56], [3.63, 8.32, 6.1], [8.51, 9.95, 6.68], [6.07, 11.58, 7.24], [6.07, 8.63, 7.8], [6.08, 5.69, 8.36], [3.62, 7.32, 8.94], [8.48, 8.94, 9.49], [6.07, 10.6, 10.04], [6.06, 7.66, 10.64], [3.59, 9.24, 11.26], [8.45, 10.93, 11.7], [8.3, 7.97, 13.13], [5.91, 9.65, 12.83], [10.72, 10.3, 13.73], [3.65, 9.34, 14.44], [6.1, 7.68, 15.08], [6.16, 10.62, 15.59], [8.58, 9.01, 16.1], [3.69, 7.38, 16.76], [3.7, 10.3, 17.32], [6.14, 8.67, 17.87], [6.16, 11.58, 18.44], [8.59, 9.96, 18.97], [3.71, 8.33, 19.58], [6.15, 6.69, 20.12], [6.16, 9.62, 20.7], [6.14, 12.56, 21.25], [8.6, 10.91, 21.83], [3.71, 9.29, 22.41], [6.15, 7.64, 22.93], [6.18, 10.57, 23.52]]}, "run_times": ["search for forms and paths on the learned potential PET-MAD (263 atoms): 8,583 s on 16 vCPUs (AMD EPYC).", "r²SCAN relaxations of forms, paths and saddles in the DFT code, 27 runs (263 atoms): 250 to 3,285 s each on 16 vCPUs (AMD EPYC, AMD EPYC 9755, Intel Xeon, Intel Xeon 6975P-C, Intel Xeon Platinum 8375C).", "search for forms and paths on the learned potential PET-MAD, 12 runs (127 to 263 atoms): 3 to 4,407 s each on 8 vCPUs (AMD EPYC, Intel Xeon).", "r²SCAN single point, with a search for lower electronic states, in the DFT code, 18 runs (127 to 264 atoms): 32 to 158 s each on one H100.", "PBEsol stresses of the perfect crystal, for its lattice, in the DFT code (2 atoms): 5 s on 16 vCPUs (AMD EPYC).", "PBEsol single point, with a search for lower electronic states, in the DFT code, 6 runs (127 to 264 atoms): 24 to 48 s each on one H100.", "RPBE stresses of the perfect crystal, for its lattice, in the DFT code (2 atoms): 5 s on 16 vCPUs (AMD EPYC).", "RPBE single point, with a search for lower electronic states, in the DFT code, 6 runs (127 to 264 atoms): 19 to 43 s each on one H100.", "r²SCAN relaxations of forms, paths and saddles in the DFT code, 3 runs (127 atoms): 1,631 to 3,340 s each on 8 vCPUs (AMD EPYC, Intel Xeon).", "r²SCAN single point, with a search for lower electronic states, in the DFT code (128 atoms): 316 s on 16 vCPUs (AMD EPYC).", "PBEsol single point, with a search for lower electronic states, in the DFT code (128 atoms): 151 s on 16 vCPUs (AMD EPYC).", "RPBE single point, with a search for lower electronic states, in the DFT code (128 atoms): 141 s on 16 vCPUs (AMD EPYC)."]}